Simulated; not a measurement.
{"material": "amorphous Si₆₅La₂₉Al₆ oxide", "family": "silicate, aluminate and oxynitride glasses", "design": {"Al": 6, "Mg": 0, "Sr": 0, "La": 29, "Y": 0, "Sc": 0, "Ta": 0, "Ti": 0, "nitrogen": 0}, "nominal_atomic_percent": {"Si": 23.01, "La": 10.27, "Al": 2.12, "O": 64.6}, "method": "One small cell of this glass, which a learned potential quenched from the melt. r²SCAN in the DFT code relaxed the atoms without spin, in a cell whose volume the potential had set, and HSE06 was run on the result. A gap lies between a cell's highest filled and lowest empty levels at Γ, so tail and defect states count. The formation energy is from the elements' crystals and O₂ and N₂ molecules, with no correction. The quench is many orders of magnitude faster than any real melt's, and the glass has no hydrogen or pores, so a deposited film may be denser or lighter. This composition may crystallise or unmix when it is really melted.", "check_against_measurements": "None of these values has been checked against measurements.", "atoms_in_the_cell": {"Al": 2, "La": 8, "O": 51, "Si": 18}, "shows_crystalline_order": false, "formation_energy_ev_per_atom": -3.178, "r2scan_gap_ev": 5.067, "hse06_gap_ev": 6.213, "relaxation": {"converged": true, "steps": 8, "energy_change_ev": -0.093, "largest_force_left_ev_per_angstrom": 0.033}, "structure_from_the_learned_potential": {"cubic_cell_side_angstrom": 10.554, "positions_angstrom": {"Al": [[4.786, 2.899, 9.127], [6.197, 8.814, 1.846]], "La": [[0.955, 4.109, 3.151], [0.531, 4.481, 7.16], [3.564, 5.669, 1.287], [9.19, 9.621, 3.401], [5.459, 7.343, 4.961], [4.609, 10.188, 7.545], [0.436, 8.722, 0.045], [8.694, 2.495, 5.083]], "O": [[8.292, 8.522, 8.14], [5.277, 5.981, 2.981], [1.855, 6.268, 6.505], [6.319, 8.95, 6.501], [4.715, 8.121, 1.282], [10.037, 7.055, 9.43], [0.512, 8.454, 2.366], [1.864, 6.267, 3.089], [1.345, 8.776, 7.41], [7.461, 4.563, 2.516], [9.58, 3.167, 2.507], [1.841, 0.561, 6.327], [2.05, 1.895, 0.346], [7.495, 0.802, 3.838], [1.59, 8.325, 4.8], [8.786, 8.955, 5.523], [2.951, 10.002, 0.619], [2.277, 0.184, 8.836], [4.963, 1.465, 2.994], [5.763, 9.464, 3.485], [4.696, 2.323, 7.452], [7.636, 2.037, 1.26], [5.376, 0.856, 5.431], [2.456, 1.4, 3.828], [6.669, 3.181, 5.769], [3.555, 3.889, 9.943], [7.298, 7.443, 2.219], [10.475, 0.725, 4.455], [4.42, 1.288, 9.796], [7.488, 6.429, 5.039], [4.129, 3.084, 4.966], [7.656, 6.003, 8.847], [9.455, 10.445, 1.056], [3.276, 3.594, 2.578], [4.492, 8.859, 9.299], [6.246, 3.772, 9.298], [9.613, 4.697, 5.116], [3.686, 8.27, 6.309], [1.184, 3.352, 8.917], [9.403, 6.452, 6.902], [6.919, 10.083, 0.938], [2.519, 7.525, 0.058], [10.008, 6.987, 4.156], [8.253, 1.02, 9.55], [1.463, 4.478, 0.823], [10.339, 0.176, 8.206], [9.337, 2.52, 7.432], [7.945, 0.372, 7.088], [6.225, 5.678, 0.545], [8.446, 4.292, 0.171], [0.982, 2.9, 5.354]], "Si": [[3.726, 8.61, 0.11], [8.071, 0.61, 0.566], [9.044, 6.222, 5.273], [2.124, 7.824, 6.278], [8.306, 3.476, 1.59], [1.303, 1.354, 4.983], [7.865, 9.304, 6.765], [6.656, 5.931, 2.137], [5.925, 0.496, 3.893], [3.732, 2.402, 3.529], [5.268, 2.48, 5.948], [0.932, 7.474, 3.587], [7.146, 4.915, 9.932], [1.987, 3.438, 10.281], [8.848, 7.012, 8.367], [1.232, 10.371, 7.628], [8.978, 1.129, 8.127], [2.971, 0.771, 10.233]]}}, "structure_relaxed_by_dft": {"cubic_cell_side_angstrom": 10.554, "positions_angstrom": {"Al": [[4.794, 2.873, 9.132], [6.182, 8.81, 1.826]], "La": [[0.945, 4.144, 3.123], [0.561, 4.492, 7.139], [3.585, 5.651, 1.27], [9.194, 9.625, 3.451], [5.458, 7.324, 4.965], [4.703, 10.148, 7.585], [0.414, 8.752, 0.045], [8.645, 2.577, 5.047]], "O": [[8.269, 8.483, 8.165], [5.297, 5.95, 2.974], [1.875, 6.317, 6.504], [6.348, 8.903, 6.471], [4.682, 8.105, 1.303], [10.033, 7.05, 9.461], [0.512, 8.477, 2.362], [1.911, 6.301, 3.076], [1.331, 8.823, 7.386], [7.515, 4.573, 2.513], [9.604, 3.133, 2.483], [1.798, 0.649, 6.344], [2.058, 1.909, 0.334], [7.489, 0.804, 3.855], [1.634, 8.36, 4.781], [8.867, 8.969, 5.588], [2.918, 10.003, 0.615], [2.287, 0.187, 8.824], [4.937, 1.425, 3.006], [5.788, 9.436, 3.493], [4.681, 2.277, 7.462], [7.621, 2.03, 1.285], [5.368, 0.823, 5.441], [2.403, 1.386, 3.821], [6.611, 3.195, 5.775], [3.565, 3.887, 9.926], [7.291, 7.442, 2.173], [10.419, 0.758, 4.495], [4.436, 1.26, 9.806], [7.526, 6.488, 5.033], [4.082, 3.03, 4.989], [7.684, 5.952, 8.829], [9.414, 10.42, 1.062], [3.273, 3.566, 2.59], [4.489, 8.843, 9.334], [6.267, 3.737, 9.263], [9.629, 4.746, 5.086], [3.705, 8.315, 6.323], [1.189, 3.351, 8.896], [9.438, 6.456, 6.916], [6.87, 10.095, 0.912], [2.498, 7.516, 0.069], [10.044, 7.029, 4.161], [8.236, 1.049, 9.564], [1.48, 4.493, 0.802], [10.321, 0.184, 8.239], [9.31, 2.508, 7.396], [7.898, 0.336, 7.138], [6.24, 5.626, 0.53], [8.462, 4.247, 0.15], [0.964, 2.956, 5.304]], "Si": [[3.692, 8.605, 0.127], [8.047, 0.608, 0.574], [9.078, 6.265, 5.281], [2.141, 7.872, 6.279], [8.326, 3.461, 1.581], [1.256, 1.395, 4.982], [7.889, 9.278, 6.785], [6.67, 5.92, 2.123], [5.923, 0.472, 3.905], [3.707, 2.366, 3.539], [5.243, 2.444, 5.958], [0.971, 7.505, 3.574], [7.167, 4.868, 9.915], [1.992, 3.442, 10.254], [8.863, 6.989, 8.381], [1.223, 10.418, 7.63], [8.954, 1.135, 8.124], [2.968, 0.769, 10.227]]}}, "run_times": ["a learned potential's quench at 7 K/ps in LAMMPS, 4 melts to a run, 4 runs (401 atoms): 2,984 to 4,747 s each on 4 vCPUs (AMD EPYC).", "a learned potential's quench of 6 small cells in LAMMPS (79 atoms): 210 s on 4 vCPUs (AMD EPYC).", "r²SCAN relaxation, 6 runs (79 to 82 atoms): 27 to 75 s each on 16 vCPUs (AMD EPYC, Intel Xeon).", "r²SCAN single point, 6 runs (79 to 82 atoms): 8 to 18 s each on 16 vCPUs (AMD EPYC, Intel Xeon).", "HSE06 single point, 6 runs (79 to 82 atoms): 19 to 38 s each on 16 vCPUs (AMD EPYC, Intel Xeon)."]}